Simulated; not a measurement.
{"formula": "Na2Ga2SiS6", "space_group": "Fdd2", "property": "orbital make-up of the electronic states", "method": {"name": "r²SCAN, with Löwdin's projections of the states", "program": "our DFT code", "known_error": "In our tests on 61 crystals, our DFT code and VASP agreed within 0.05 eV on a centre and 1 point on a share nine times in ten, but another choice of orbitals often changes a share by 10 to 60% of itself, and typically moves a centre by 0.1 eV, or by 0.3 for an early metal's d and 0.7 for a metal's p."}, "notes": ["Our DFT code projects the states on free atoms' orbitals, made orthogonal by Löwdin's method, and our own script averages over energy, so counts and shares are approximate.", "A shell's centre is the mean energy of the middle 80% of its filled states, over all its element's atoms, and its marks are the means around their 10% and 90% points. Its count includes its share of the bonds, so a formally empty shell has one too.", "Energies are from the valence-band top, and states are counted down to −17 eV. A shell may have gaps between its marks, so its centre is a mean and needn't be a level. Weight in a distant band can pull a mark far out, and the centre too.", "The shares of the highest filled and the lowest empty state are means over any states that are degenerate with them. Those within 0.3 eV can differ, since a flatter band nearby can outweigh that state.", "The rest of the states lies in shells that aren't named, such as most elements' outer s, or in no orbital, as between the atoms. At the lowest empty state it is so large that the named shells are a poor description. Most metals' empty p shells aren't projected on, so their neighbours' counts and shares take in part of that weight.", "The remaining notes are on the crystal's structure and ground state.", "The gap in r²SCAN is typically 20 to 30% too narrow, by our tests."], "structure": {"cell": {"a": 12.517, "b": 22.257, "c": 7.327}, "sites": [["Na", "16b", 0.0839, 0.209, 0], ["Ga", "16b", 0.1052, 0.1183, 0.5372], ["Si", "8a", 0, 0, 0.2518], ["S", "16b", 0.0514, 0.4278, 0.584], ["S", "16b", 0.0692, 0.3594, 0.0683], ["S", "16b", 0.1161, 0.2739, 0.6671]], "relaxed_in": "r²SCAN", "starting_structure": "a guess, made by putting other elements into another crystal's structure, and relaxing or resizing it with learned potentials"}, "values": {"filled_shells": {"Ga 4s": {"electrons_per_atom": 1.0, "centre_eV": -7.11, "lower_mark_eV": -12.9, "upper_mark_eV": -3.8}, "Ga 4p": {"electrons_per_atom": 1.7, "centre_eV": null, "lower_mark_eV": null, "upper_mark_eV": -1.5}, "Si 3p": {"electrons_per_atom": 2.2, "centre_eV": null, "lower_mark_eV": null, "upper_mark_eV": -2.6}, "S 3p": {"electrons_per_atom": 4.7, "centre_eV": -1.94, "lower_mark_eV": -5.0, "upper_mark_eV": -0.4}}, "shares_within_0.3_eV_of_the_valence_band_top_percent": {"S 3p": 97, "Ga 4p": 1, "the rest": 2}, "shares_within_0.3_eV_of_the_conduction_band_bottom_percent": {"Ga 4s": 34, "S 3p": 24, "Ga 4p": 8, "Si 3p": 4, "the rest": 30}, "shares_of_the_highest_filled_state_percent": {"S 3p": 96, "Ga 4p": 1, "the rest": 3}, "shares_of_the_lowest_empty_state_percent": {"Ga 4s": 32, "S 3p": 19, "Ga 4p": 5, "Si 3p": 1, "the rest": 42}}, "ground_state": {"method": "r²SCAN", "program": "our DFT code", "energy_above_hull_meV_per_atom": 0, "magnetic_order": "none"}, "notes_on_the_results": {"notes": ["Part of Ga 4p lies far down, among the s bands, which pull its lower mark down to −12.5 eV, and can pull its centre too, which comes out at −5.59 eV, so neither is given as a value.", "Part of Si 3p lies far down, among the s bands, which pull its lower mark down to −12.5 eV, and can pull its centre too, which comes out at −6.46 eV, so neither is given as a value."]}, "run_times": {"this_property": ["Our DFT code, r²SCAN single point with density of states (22 atoms, 4×4×4 k-mesh, 9×9×9 k-mesh for the density of states): 54 s on 16 vCPUs (AMD EPYC)."]}}